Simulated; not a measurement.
{"subject": "A substitution in water: the Ge–F bond of Ge(OH)₃–F, attacked in water by HF with H₃O⁺, with 3 further water molecules", "context": "The molecule can be a dissolved product of etching. The etchant is met in acidified HF. Clusters and etchants are crossed systematically, so this needn't be a workable etch, and one step's rate isn't a film's etch rate.", "cluster_smiles": "[OH][Ge:1]([OH])([OH])[F:2]", "etchant_smiles": "[FH:3].[OH3+]", "numbered_atoms": "1 is the centre, 2 leaves it, and 3 or an atom like it attacks. Protons on N, O, S and halogens are free to move, so the names are of the starting forms.", "total_charge": 1, "method": {"search": "A learned potential (OrbMol-v2), with a correction for the solvent that we fitted to DFT, searched at random for the complexes, intermediates and saddles, with protons passing directly or by way of the other molecules. It kept only paths on which the named etchant breaks the named bond, though a water may bind the centre too, and which leave the cluster's other bonds whole. So an attack by another of the molecules, on another bond or on a capping group may be faster. Most of that search ran on a quicker network that we taught to copy the potential, which then refined the lowest. All structures are closed shells, so no path by way of radicals, or of the solid's own electrons and holes, was searched.", "structures_and_vibrations": "B3LYP-D4 in PySCF, in a C-PCM continuum of water with SMD's radii (but at least 2 Å for metals), then converged the lowest candidates, followed each saddle downhill to both its ends by relaxations in short steps, and gave the vibrations, by differences of its forces. Its basis is def2-SVP on H to F, and def2-TZVP on heavier atoms without the main groups' f functions, with diffuse functions on N, chalcogens and halogens. Every structure, vibration and energy here is from DFT or beyond. ", "energies": "Final energies are single points by PySCF, in the def2-TZVPD basis with density fitting, in SMD's continuum of water at 25 °C, with SMD18's radii for Br and I and at least 2 Å for each metal. Elements past Kr have def2's scalar-relativistic core potentials, and there is no other relativity, no spin–orbit coupling and no counterpoise correction. The second continuum is C-PCM, with 1.2 times the van der Waals radii (1.32 Å for H, and at least 2.4 Å for metals) and no surface tensions. The values in a vacuum are on the same structures. There most ions with two or more negative charges don't bind their last electrons, which only the basis holds in.", "charges_and_bond_orders": "Charges, Wiberg's bond orders (both in intrinsic atomic orbitals) and frontier levels are ωB97M-V's in SMD. Atoms are numbered by their lines in that point's own structure, and angles are in degrees.", "free_energies": "A free energy adds to each method's energy the zero-point and thermal terms of a rigid rotor and harmonic oscillator, with Grimme's free-rotor entropy for soft modes, at 1 mol/L. Each state is the lowest arrangement that was found for it, with no symmetry number or entropy of conformers, so values are for one bond. Changes of conformer and of hydrogen bonds, the moves of protons away from an intermediate's centre or within the reactants' and products' complexes, and a metal's uptake of water are all taken to be fast.", "barriers_and_rates": "The barrier is the largest rise in free energy along the path, from the separate reactants, their complex, or any intermediate that is reached before that rise's top. B3LYP-D4, with estimated thermal terms, judges which minima off the path are so reached. But where such a minimum seemed deep enough to raise the barrier, and its way in lay within about 30 kJ/mol of that top, ωB97M-V at 25 °C settles it for all methods. Every method's barrier is along the path that is lowest by ωB97M-V, which needn't be its own lowest. Rates are Eyring's, with no tunnelling or recrossing. The continuum is that of pure water at 25 °C at every temperature, which is a rough stand-in for a hot or concentrated bath, and its own entropy is counted in the energy. Bringing molecules together costs a gas's entropy here, so a barrier from the separate reactants probably grows too fast with temperature, by roughly 15 kJ/mol in 100 K, and these rates give no reliable activation energy."}, "known_errors": "These calculations missed their check against measurements, in every method. On 31 measured rates of molecules in water, ωB97M-V's barriers are 13 kJ/mol (17%) off on average, which is over a hundredfold in rate. It orders 49 of 53 clearly different pairs of molecules' rates rightly, but its differences are about as far off as the measured ones are large. Against 19 etch rates of Si, Ge and their compounds, each taken as one site's barrier, it's 27 kJ/mol (30%) off, and orders only 16 of 21 clear pairs rightly, so it doesn't predict selectivities. Its 22 activation energies are 30 kJ/mol (51%) too low on average. No molecule tested an oxidation, fluoride's attack on Si, or any bond of Si or Ge but Si–O, and nothing tested HfO₂, ZrO₂, a low-k film or any III–V compound but AlN. In our own tests, three new searches in place of the one, with an earlier and less thorough way of following them up, moved 102 barriers by 4 kJ/mol (6%) on average, 13 of them by over 10, and by at most 26. Converging and vibrating the structures again in a triple-zeta basis on every atom moved 21 smaller cases' barriers by 1.2 kJ/mol (1.4%) on average, and by at most 4. The forces leave out the grid's response. Adding it, on a finer grid, moved 34 structures' free energies by 0.3 kJ/mol on average (0.4% of a typical barrier), and by at most 3.", "separate_reactants": {"about": "The zero of every level is the cluster alone at 1 mol/L, and the etchant together with its waters at 1 mol/L, each in the continuum. That leaves out the coming together of HF and H₃O⁺ from a dilute bath, whose free energy is +21 kJ/mol by ωB97M-V at 1 mol/L, from three waters round each.", "cluster": {"centre": "Ge2", "centre's_charge": 1.87, "centre's_neighbours": [{"atoms": "Ge2–F5", "group": "F, which leaves", "length_ang": 1.766, "bond_order": 0.61, "charge": -0.58, "hydrogen_bonds_accepted": 0}, {"atoms": "Ge2–O1", "group": "OH", "length_ang": 1.754, "bond_order": 0.82, "charge": -0.86, "hydrogen_bonds_accepted": 0, "angle_from_the_leaving_atom": 110}, {"atoms": "Ge2–O3", "group": "OH", "length_ang": 1.759, "bond_order": 0.81, "charge": -0.86, "hydrogen_bonds_accepted": 0, "angle_from_the_leaving_atom": 108}, {"atoms": "Ge2–O4", "group": "OH", "length_ang": 1.763, "bond_order": 0.8, "charge": -0.86, "hydrogen_bonds_accepted": 0, "angle_from_the_leaving_atom": 107}], "highest_filled_eV": -11.936, "lowest_empty_eV": 0.411}, "etchant_with_its_waters": {"molecules": "HF + H₃O⁺ + 3 H₂O", "highest_filled_eV": -12.274, "imaginary_modes_counted_as_real_per_cm": ["30i"]}}, "mechanism": "associative: the centre takes a new group, and the bond breaks afterwards", "lowest_path_found": [{"point": "the reactants' complex", "molecules": "GeH₃O₃F + HF + H₃O⁺ + 3 H₂O", "free_energy_at_25_C_kJ_per_mol": {"ωB97M-V": 24.4, "PBE0-D3(BJ)": 18.2, "r²SCAN-D4": 17.1, "LC-ωPBE-D3(BJ)": 26.5, "ωB97M-V in C-PCM": 33.0}, "energy_without_thermal_terms_by_ωB97M-V_kJ_per_mol": -44.0, "centre": "Ge2", "centre's_charge": 1.87, "centre's_neighbours": [{"atoms": "Ge2–F5", "group": "F, which leaves", "length_ang": 1.753, "bond_order": 0.64, "charge": -0.56, "hydrogen_bonds_accepted": 0}, {"atoms": "Ge2–O1", "group": "OH", "length_ang": 1.768, "bond_order": 0.78, "charge": -0.82, "hydrogen_bonds_accepted": 1, "angle_from_the_leaving_atom": 109}, {"atoms": "Ge2–O3", "group": "OH", "length_ang": 1.747, "bond_order": 0.85, "charge": -0.87, "hydrogen_bonds_accepted": 0, "angle_from_the_leaving_atom": 103}, {"atoms": "Ge2–O4", "group": "OH", "length_ang": 1.775, "bond_order": 0.75, "charge": -0.81, "hydrogen_bonds_accepted": 1, "angle_from_the_leaving_atom": 108}]}, {"point": "saddle 1", "what": "Between the two ends of its descents, Ge2–F6 forms and H22 moves from F6 to O8.", "unstable_mode_per_cm": "47i", "that_mode_mostly_changes": ["Ge2–F6"], "free_energy_at_25_C_kJ_per_mol": {"ωB97M-V": 33.0, "PBE0-D3(BJ)": 36.2, "r²SCAN-D4": 32.0, "LC-ωPBE-D3(BJ)": 41.1, "ωB97M-V in C-PCM": 37.0}, "energy_without_thermal_terms_by_ωB97M-V_kJ_per_mol": -39.1, "centre": "Ge2", "centre's_charge": 1.85, "centre's_neighbours": [{"atoms": "Ge2–F5", "group": "F, which leaves", "length_ang": 1.767, "bond_order": 0.61, "charge": -0.58, "hydrogen_bonds_accepted": 0}, {"atoms": "Ge2–O1", "group": "OH", "length_ang": 1.768, "bond_order": 0.77, "charge": -0.82, "hydrogen_bonds_accepted": 1, "angle_from_the_leaving_atom": 104}, {"atoms": "Ge2–O3", "group": "OH", "length_ang": 1.758, "bond_order": 0.82, "charge": -0.85, "hydrogen_bonds_accepted": 0, "angle_from_the_leaving_atom": 99}, {"atoms": "Ge2–O4", "group": "OH", "length_ang": 1.777, "bond_order": 0.74, "charge": -0.81, "hydrogen_bonds_accepted": 1, "angle_from_the_leaving_atom": 103}, {"atoms": "Ge2–F6", "group": "FH", "length_ang": 2.603, "bond_order": 0.1, "charge": -0.57, "hydrogen_bonds_accepted": 0, "angle_from_the_leaving_atom": 173}], "other_changing_bonds": [{"atoms": "F6–H22", "length_ang": 1.059, "bond_order": 0.49}, {"atoms": "O8–H22", "length_ang": 1.32, "bond_order": 0.33}]}, {"point": "intermediate 1", "what": "an adduct", "molecules": "GeH₃O₃F₂⁻ + 2 H₃O⁺ + 2 H₂O", "free_energy_at_25_C_kJ_per_mol": {"ωB97M-V": 7.8, "PBE0-D3(BJ)": 12.2, "r²SCAN-D4": 2.4, "LC-ωPBE-D3(BJ)": 15.9, "ωB97M-V in C-PCM": 19.9}, "energy_without_thermal_terms_by_ωB97M-V_kJ_per_mol": -78.8, "centre": "Ge2", "centre's_charge": 1.82, "centre's_neighbours": [{"atoms": "Ge2–F5", "group": "F, which leaves", "length_ang": 1.837, "bond_order": 0.51, "charge": -0.64, "hydrogen_bonds_accepted": 0}, {"atoms": "Ge2–O1", "group": "OH", "length_ang": 1.785, "bond_order": 0.77, "charge": -0.87, "hydrogen_bonds_accepted": 0, "angle_from_the_leaving_atom": 90}, {"atoms": "Ge2–O3", "group": "OH", "length_ang": 1.817, "bond_order": 0.67, "charge": -0.81, "hydrogen_bonds_accepted": 1, "angle_from_the_leaving_atom": 91}, {"atoms": "Ge2–O4", "group": "OH", "length_ang": 1.817, "bond_order": 0.67, "charge": -0.81, "hydrogen_bonds_accepted": 1, "angle_from_the_leaving_atom": 91}, {"atoms": "Ge2–F6", "group": "F", "length_ang": 1.862, "bond_order": 0.47, "charge": -0.61, "hydrogen_bonds_accepted": 1, "angle_from_the_leaving_atom": 179}]}, {"point": "saddle 2", "what": "Between the two ends of its descents, Ge2–F5 breaks and H23 moves from O10 to F5.", "unstable_mode_per_cm": "82i", "that_mode_mostly_changes": ["Ge2–F5"], "free_energy_at_25_C_kJ_per_mol": {"ωB97M-V": 30.0, "PBE0-D3(BJ)": 33.0, "r²SCAN-D4": 28.3, "LC-ωPBE-D3(BJ)": 37.8, "ωB97M-V in C-PCM": 34.3}, "energy_without_thermal_terms_by_ωB97M-V_kJ_per_mol": -39.0, "centre": "Ge2", "centre's_charge": 1.85, "centre's_neighbours": [{"atoms": "Ge2–F5", "group": "FH, which leaves", "length_ang": 2.575, "bond_order": 0.1, "charge": -0.58, "hydrogen_bonds_accepted": 0}, {"atoms": "Ge2–O1", "group": "OH", "length_ang": 1.759, "bond_order": 0.82, "charge": -0.85, "hydrogen_bonds_accepted": 0, "angle_from_the_leaving_atom": 76}, {"atoms": "Ge2–O3", "group": "OH", "length_ang": 1.777, "bond_order": 0.75, "charge": -0.81, "hydrogen_bonds_accepted": 1, "angle_from_the_leaving_atom": 77}, {"atoms": "Ge2–O4", "group": "OH", "length_ang": 1.77, "bond_order": 0.76, "charge": -0.83, "hydrogen_bonds_accepted": 1, "angle_from_the_leaving_atom": 83}, {"atoms": "Ge2–F6", "group": "F", "length_ang": 1.765, "bond_order": 0.61, "charge": -0.58, "hydrogen_bonds_accepted": 0, "angle_from_the_leaving_atom": 173}], "other_changing_bonds": [{"atoms": "F5–H23", "length_ang": 1.076, "bond_order": 0.47}, {"atoms": "O10–H23", "length_ang": 1.295, "bond_order": 0.35}]}, {"point": "the products' complex", "molecules": "GeH₃O₃F + HF + H₃O⁺ + 3 H₂O", "free_energy_at_25_C_kJ_per_mol": {"ωB97M-V": 25.8, "PBE0-D3(BJ)": 19.6, "r²SCAN-D4": 18.6, "LC-ωPBE-D3(BJ)": 27.9, "ωB97M-V in C-PCM": 34.7}, "energy_without_thermal_terms_by_ωB97M-V_kJ_per_mol": -44.2, "centre": "Ge2", "centre's_charge": 1.87, "centre's_neighbours": [{"atoms": "Ge2–F5", "group": "F, which leaves", "length_ang": 3.733, "bond_order": 0, "charge": -0.57, "hydrogen_bonds_accepted": 3}, {"atoms": "Ge2–O1", "group": "OH", "length_ang": 1.747, "bond_order": 0.85, "charge": -0.87, "hydrogen_bonds_accepted": 0}, {"atoms": "Ge2–O3", "group": "OH", "length_ang": 1.775, "bond_order": 0.75, "charge": -0.81, "hydrogen_bonds_accepted": 1}, {"atoms": "Ge2–O4", "group": "OH", "length_ang": 1.768, "bond_order": 0.78, "charge": -0.82, "hydrogen_bonds_accepted": 1}, {"atoms": "Ge2–F6", "group": "F", "length_ang": 1.754, "bond_order": 0.64, "charge": -0.56, "hydrogen_bonds_accepted": 0}]}], "barrier": {"at_25_C_kJ_per_mol": {"ωB97M-V": 35.7, "PBE0-D3(BJ)": 36.2, "r²SCAN-D4": 34.8, "LC-ωPBE-D3(BJ)": 41.1, "ωB97M-V in C-PCM": 39.9}, "range_over_the_methods_kJ_per_mol": 6.3, "that_range_as_percent_of_ωB97M-V's_barrier": 18, "by_ωB97M-V_it_runs": "from intermediate 2, a side well that is reached more easily than that top, to saddle 2", "its_parts_by_ωB97M-V_kJ_per_mol": {"energy_in_a_vacuum": 39.8, "the_continuum": 2.1, "zero_point_energy": -8.0, "thermal_enthalpy": -1.7, "minus_T_times_entropy": 3.6}, "the_same_rise_by_the_structures'_B3LYP-D4_kJ_per_mol": 29.0}, "rates": [{"celsius": 25, "barrier_by_ωB97M-V_kJ_per_mol": 35.7, "log10_of_the_rate_per_second_with_1_mol_per_L_of_etchant_with_its_parts_together": {"ωB97M-V": 6.5, "PBE0-D3(BJ)": 6.4, "r²SCAN-D4": 6.7, "LC-ωPBE-D3(BJ)": 5.6, "ωB97M-V in C-PCM": 5.8}}, {"celsius": 80, "barrier_by_ωB97M-V_kJ_per_mol": 43.9, "log10_of_the_rate_per_second_with_1_mol_per_L_of_etchant_with_its_parts_together": {"ωB97M-V": 6.4, "PBE0-D3(BJ)": 5.9, "r²SCAN-D4": 6.5, "LC-ωPBE-D3(BJ)": 5.2, "ωB97M-V in C-PCM": 5.8}}], "another_path": {"mechanism": "associative: the centre takes a new group, and the bond breaks afterwards", "points": ["the reactants' complex", {"point": "saddle 3", "what": "Between the two ends of its descents, Ge2–F6 forms, H14 moves from F6 to O9 and H21 moves from O9 to O4.", "unstable_mode_per_cm": "124i", "that_mode_mostly_changes": ["Ge2–F6", "F6–H14", "O9–H14"], "free_energy_at_25_C_kJ_per_mol": {"ωB97M-V": 39.5, "PBE0-D3(BJ)": 43.4, "r²SCAN-D4": 34.9, "LC-ωPBE-D3(BJ)": 47.8, "ωB97M-V in C-PCM": 42.2}, "energy_without_thermal_terms_by_ωB97M-V_kJ_per_mol": -27.2, "centre": "Ge2", "centre's_charge": 1.84, "centre's_neighbours": [{"atoms": "Ge2–F5", "group": "F, which leaves", "length_ang": 1.772, "bond_order": 0.61, "charge": -0.59, "hydrogen_bonds_accepted": 0}, {"atoms": "Ge2–O1", "group": "OH", "length_ang": 1.779, "bond_order": 0.74, "charge": -0.81, "hydrogen_bonds_accepted": 1, "angle_from_the_leaving_atom": 103}, {"atoms": "Ge2–O3", "group": "OH", "length_ang": 1.769, "bond_order": 0.78, "charge": -0.82, "hydrogen_bonds_accepted": 1, "angle_from_the_leaving_atom": 98}, {"atoms": "Ge2–O4", "group": "OH", "length_ang": 1.773, "bond_order": 0.78, "charge": -0.83, "hydrogen_bonds_accepted": 1, "angle_from_the_leaving_atom": 103}, {"atoms": "Ge2–F6", "group": "F", "length_ang": 2.464, "bond_order": 0.14, "charge": -0.57, "hydrogen_bonds_accepted": 2, "angle_from_the_leaving_atom": 175}], "other_changing_bonds": [{"atoms": "F6–H14", "length_ang": 1.166, "bond_order": 0.38}, {"atoms": "O9–H14", "length_ang": 1.183, "bond_order": 0.44}]}, {"point": "intermediate 2", "what": "an adduct", "molecules": "GeH₄O₃F₂ + H₃O⁺ + 3 H₂O", "free_energy_at_25_C_kJ_per_mol": {"ωB97M-V": -5.7, "PBE0-D3(BJ)": 1.0, "r²SCAN-D4": -6.5, "LC-ωPBE-D3(BJ)": 1.9, "ωB97M-V in C-PCM": -5.2}, "energy_without_thermal_terms_by_ωB97M-V_kJ_per_mol": -80.8, "centre": "Ge2", "centre's_charge": 1.85, "centre's_neighbours": [{"atoms": "Ge2–F5", "group": "F, which leaves", "length_ang": 1.82, "bond_order": 0.54, "charge": -0.62, "hydrogen_bonds_accepted": 0}, {"atoms": "Ge2–O1", "group": "OH", "length_ang": 1.799, "bond_order": 0.7, "charge": -0.82, "hydrogen_bonds_accepted": 1, "angle_from_the_leaving_atom": 93}, {"atoms": "Ge2–O3", "group": "OH₂", "length_ang": 1.97, "bond_order": 0.43, "charge": -0.69, "hydrogen_bonds_accepted": 0, "angle_from_the_leaving_atom": 177}, {"atoms": "Ge2–O4", "group": "OH", "length_ang": 1.777, "bond_order": 0.78, "charge": -0.87, "hydrogen_bonds_accepted": 0, "angle_from_the_leaving_atom": 95}, {"atoms": "Ge2–F6", "group": "F", "length_ang": 1.771, "bond_order": 0.6, "charge": -0.58, "hydrogen_bonds_accepted": 0, "angle_from_the_leaving_atom": 91}]}, {"point": "saddle 4", "what": "Between the two ends of its descents, H15 moves from O3 to O8.", "unstable_mode_per_cm": "480i", "that_mode_mostly_changes": ["O8–H15", "O3–H15"], "free_energy_at_25_C_kJ_per_mol": {"ωB97M-V": 7.3, "PBE0-D3(BJ)": 10.4, "r²SCAN-D4": -0.9, "LC-ωPBE-D3(BJ)": 13.9, "ωB97M-V in C-PCM": 14.6}, "energy_without_thermal_terms_by_ωB97M-V_kJ_per_mol": -66.7, "note": "By ωB97M-V, with the thermal terms, it lies under a neighbouring minimum, and so is no barrier from that side.", "centre": "Ge2", "centre's_charge": 1.84, "centre's_neighbours": [{"atoms": "Ge2–F5", "group": "F, which leaves", "length_ang": 1.835, "bond_order": 0.49, "charge": -0.6, "hydrogen_bonds_accepted": 1}, {"atoms": "Ge2–O1", "group": "OH", "length_ang": 1.78, "bond_order": 0.78, "charge": -0.86, "hydrogen_bonds_accepted": 0, "angle_from_the_leaving_atom": 89}, {"atoms": "Ge2–O3", "group": "OH₂", "length_ang": 1.855, "bond_order": 0.58, "charge": -0.73, "hydrogen_bonds_accepted": 0, "angle_from_the_leaving_atom": 88}, {"atoms": "Ge2–O4", "group": "OH", "length_ang": 1.806, "bond_order": 0.69, "charge": -0.81, "hydrogen_bonds_accepted": 1, "angle_from_the_leaving_atom": 90}, {"atoms": "Ge2–F6", "group": "F", "length_ang": 1.838, "bond_order": 0.51, "charge": -0.63, "hydrogen_bonds_accepted": 0, "angle_from_the_leaving_atom": 175}], "other_changing_bonds": [{"atoms": "O3–H15", "length_ang": 1.192, "bond_order": 0.43}, {"atoms": "O8–H15", "length_ang": 1.225, "bond_order": 0.4}]}, "intermediate 1", "saddle 2", "the products' complex"], "barrier_at_25_C_kJ_per_mol": {"ωB97M-V": 39.5, "PBE0-D3(BJ)": 43.4, "r²SCAN-D4": 34.9, "LC-ωPBE-D3(BJ)": 47.8, "ωB97M-V in C-PCM": 42.2}}, "other_saddles_or_held_points": {"about": "These are the structures' own B3LYP-D4 energies, with no thermal terms, above the reactants' complex. None is on the paths above.", "list": [{"between": ["the products' complex", "intermediate 2"], "is_a_saddle": true, "energy_kJ_per_mol": 32.9, "changing_bonds_ang": ["Ge–F 2.26", "O–H 1.33", "F–H 1.13", "O–H 1.22", "O–H 1.11"]}]}, "starts_in_the_search": 9736, "series": ["Ge(OH)₃ bound to a bridge or a halogen, in which what changes is the group that leaves", "Ge(OH)₃–F with each etchant"], "structures_ang": {"the separate cluster": ["O -1.781 -0.289 -0.417", "Ge -0.062 -0.138 -0.096", "O 0.201 -1.161 1.311", "O 0.400 1.558 0.034", "F 0.855 -0.821 -1.442", "H -2.091 0.292 -1.131", "H 1.116 -1.128 1.640", "H 1.362 1.688 0.101"], "the reactants' complex": ["O -1.392 -1.324 -1.447", "Ge -1.787 -1.477 0.270", "O -2.298 -0.033 1.111", "O -0.357 -2.318 0.903", "F -3.161 -2.551 0.446", "F -0.606 2.001 0.976", "O 1.023 -0.071 -1.831", "O 0.193 2.360 -1.203", "O 1.578 0.935 2.104", "O 1.876 -0.952 0.464", "H -2.086 -0.874 -1.960", "H -1.651 0.718 1.045", "H -0.437 -2.566 1.841", "H 0.534 1.476 -1.535", "H 1.806 -0.152 1.139", "H 1.505 -0.262 -2.651", "H 1.663 -0.588 -0.460", "H -0.527 2.626 -1.801", "H 0.178 -0.583 -1.864", "H 2.300 1.583 2.109", "H 0.785 1.416 1.766", "H -0.241 2.190 -0.098", "H 1.101 -1.554 0.678"], "saddle 1": ["O -1.750 -0.676 -1.481", "Ge -2.131 -1.213 0.159", "O -3.507 -0.511 1.000", "O -0.617 -1.482 1.052", "F -2.739 -2.856 -0.068", "F -1.469 1.248 0.686", "O 0.817 0.070 -2.068", "O 0.549 2.114 -0.229", "O 2.578 1.082 1.366", "O 1.739 -1.014 0.055", "H -2.353 0.022 -1.793", "H -3.323 0.417 1.230", "H -0.668 -2.239 1.662", "H 1.286 1.890 0.387", "H 2.129 -0.250 0.596", "H -0.119 -0.244 -2.022", "H 1.485 -0.623 -0.861", "H 0.721 1.562 -1.027", "H 1.138 -0.097 -2.968", "H 2.454 1.055 2.329", "H 3.499 1.356 1.227", "H -0.567 1.634 0.287", "H 0.849 -1.244 0.480"], "intermediate 1": ["O -3.158 -1.862 1.180", "Ge -1.883 -0.995 0.280", "O -1.863 0.820 0.190", "O -0.524 -1.900 -0.516", "F -2.891 -1.094 -1.252", "F -0.828 -0.869 1.810", "O 1.580 1.284 -1.985", "O 0.363 2.056 0.233", "O 1.820 -0.910 -0.527", "O 1.536 0.300 1.765", "H -2.899 -1.976 2.109", "H -2.412 1.128 -0.550", "H -0.785 -2.184 -1.408", "H 2.109 0.380 2.544", "H -0.561 1.587 0.206", "H 2.388 1.753 -2.253", "H 1.033 1.217 -2.787", "H 0.802 1.875 -0.655", "H 0.900 1.530 0.909", "H 1.795 -0.134 -1.169", "H 0.878 -1.341 -0.550", "H 1.890 -0.494 0.392", "H 0.712 -0.171 2.034"], "saddle 2": ["O -0.763 -3.403 -1.322", "Ge 0.444 -2.166 -0.993", "O 0.698 -1.622 0.680", "O 0.602 -0.809 -2.117", "F -1.791 -1.025 -0.416", "F 1.918 -3.102 -1.252", "O 0.761 1.719 -1.177", "O -0.520 1.645 2.544", "O 1.505 0.851 1.109", "O -1.676 1.300 0.038", "H -1.660 -3.042 -1.209", "H -0.148 -1.589 1.163", "H 0.567 -1.076 -3.052", "H 1.298 -0.127 0.964", "H -1.409 1.430 0.979", "H 1.215 2.394 -1.705", "H 0.771 0.877 -1.694", "H -0.763 1.063 3.284", "H -0.491 2.542 2.915", "H 1.308 1.291 0.201", "H 0.784 1.187 1.742", "H -0.906 1.634 -0.481", "H -1.743 0.029 -0.202"], "the products' complex": ["O -0.039 -2.559 -0.072", "Ge 1.358 -1.758 -0.748", "O 2.333 -0.773 0.361", "O 1.087 -0.650 -2.099", "F -1.950 -0.938 0.775", "F 2.358 -3.090 -1.299", "O -0.046 1.710 -1.272", "O -0.760 0.661 2.565", "O 1.087 1.470 1.055", "O -2.451 0.688 -0.843", "H -0.743 -1.932 0.243", "H 2.650 -1.272 1.135", "H 0.544 -1.042 -2.806", "H 0.638 1.684 0.168", "H -3.072 1.344 -0.483", "H 0.096 2.492 -1.829", "H 0.402 0.951 -1.719", "H -1.237 -0.004 2.012", "H -0.425 0.176 3.335", "H 0.334 1.153 1.713", "H 1.646 0.659 0.863", "H -1.594 1.173 -1.041", "H -2.216 -0.142 -0.013"], "saddle 3": ["O -0.026 -1.711 -0.144", "Ge -1.341 -0.625 -0.650", "O -0.846 0.878 -1.440", "O -2.715 -0.617 0.471", "F -2.000 -1.455 -2.071", "F -0.337 0.676 1.186", "O 1.581 0.480 -2.810", "O 2.334 1.045 1.115", "O -2.061 0.618 2.765", "O 2.367 -0.733 -0.708", "H -0.175 -2.623 -0.452", "H -0.571 1.531 -0.772", "H -3.568 -0.680 0.006", "H -1.124 0.687 2.046", "H 0.689 0.731 -2.480", "H 2.032 1.317 -3.008", "H 2.146 -0.225 -1.581", "H 1.372 0.988 1.312", "H 2.787 0.804 1.939", "H -1.855 0.062 3.538", "H -2.661 0.091 2.184", "H 1.517 -1.219 -0.482", "H 2.455 -0.019 0.036"], "intermediate 2": ["O 0.716 0.823 -1.448", "Ge -1.058 0.879 -1.742", "O -1.348 0.082 0.037", "O -2.003 -0.488 -2.370", "F -0.868 1.688 -3.361", "F -1.860 2.312 -1.081", "O 1.796 -1.057 -0.046", "O -0.290 1.427 2.055", "O 2.054 -0.007 2.235", "O -0.436 -2.440 0.216", "H 2.826 0.575 2.314", "H -1.072 -0.873 0.122", "H -2.079 -0.433 -3.337", "H 1.218 1.158 -2.210", "H -0.166 2.361 1.819", "H 1.957 -0.634 0.896", "H -0.954 0.589 0.810", "H 1.421 -0.312 -0.631", "H -0.856 1.438 2.846", "H 1.263 0.584 2.275", "H 1.037 -1.706 0.060", "H -0.702 -3.041 -0.499", "H -0.595 -2.924 1.044"], "saddle 4": ["O 3.449 0.786 -1.260", "Ge 1.733 0.339 -1.105", "O 0.490 1.648 -0.679", "O 1.141 -1.362 -1.238", "F 1.976 0.095 0.697", "F 1.374 0.669 -2.877", "O -0.027 -0.603 2.307", "O -1.189 1.406 1.042", "O -2.733 -0.468 -0.502", "O -0.857 -2.012 0.278", "H 3.655 1.022 -2.179", "H 0.074 2.024 -1.475", "H 0.937 -1.578 -2.164", "H -2.504 0.338 0.001", "H -0.325 1.544 0.185", "H 0.073 -0.838 3.243", "H 0.866 -0.398 1.950", "H -1.338 2.236 1.526", "H -0.849 0.726 1.695", "H -3.623 -0.717 -0.208", "H -0.589 -1.603 1.163", "H -1.656 -1.447 -0.055", "H -0.077 -1.808 -0.347"]}, "run_times": ["search by a learned potential (OrbMol-v2) plus a model of solvation, 2 runs (15 to 23 atoms): 392 to 1,332 s each on 16 vCPUs (AMD EPYC).", "convergence of saddles, with the descents to their ends, by B3LYP-D4 in C-PCM water, in PySCF, 5 runs (23 atoms): 270 to 803 s each on 8 vCPUs (AMD EPYC).", "relaxation of the lowest candidates by B3LYP-D4 in C-PCM water, in PySCF, 4 runs (23 atoms): 267 to 430 s each on 8 vCPUs (AMD EPYC, Intel Xeon).", "vibrations by B3LYP-D4 in C-PCM water, in PySCF, 8 runs (23 atoms): 459 to 763 s each on 16 vCPUs (AMD EPYC, Intel Xeon).", "def2-TZVPD single points in PySCF, in four functionals in SMD water, and in ωB97M-V also in C-PCM and a vacuum, 13 runs (2 to 23 atoms): 11 to 1,147 s each on 4 vCPUs (AMD EPYC, Intel Xeon).", "search by a learned potential (OrbMol-v2) plus a model of solvation, 2 runs (2 to 8 atoms): 11 to 182 s each on 4 vCPUs (AMD EPYC).", "relaxation of the lowest candidates by B3LYP-D4 in C-PCM water, in PySCF, 3 runs (2 to 15 atoms): 12 to 165 s each on 4 vCPUs (AMD EPYC, Intel Xeon).", "vibrations by B3LYP-D4 in C-PCM water, in PySCF, 3 runs (2 to 15 atoms): 7 to 311 s each on 4 vCPUs (AMD EPYC)."]}